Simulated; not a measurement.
{"formula": "Li2FePd3O8", "space_group": "R-3m", "property": "magnetic ground state among collinear orders", "method": {"name": "r²SCAN", "program": "dft", "known_error": "On oxides and halides that come out as metals without a U in our tests, it told rightly whether a magnet has a net moment or is an antiferromagnet in 25 of 44, and gave moments to 32 of 38 that have no magnetic order. Its competing phases and elements may have used any of our builds. Put on one zero, their energies agreed within 0.13 meV per atom in nine of ten, but about one magnetic run in fifty ended in another state."}, "notes": ["The moments are spins alone, and a site's is that within a sphere whose radius is about 0.4 of its atom's shortest bond.", "A label such as O1 counts that element's sites, in the structure's order.", "Without a U, r²SCAN can turn an insulating oxide or halide with moments into a metal.", "r²SCAN can give a metal moments that are too large, or that the real one lacks, and can choose the wrong order."], "caution": "Some of these results are doubtful; see the notes after them.", "structure": {"cell": {"a": 6.096, "c": 14.449}, "sites": [["Li", "6c", 0, 0, 0.3829], ["Fe", "3a", 0, 0, 0], ["Pd", "9d", 0.5, 0, 0.5], ["O", "6c", 0, 0, 0.2406], ["O", "18h", 0.1496, 0.8504, 0.0885]], "relaxed_in": "r²SCAN", "starting_structure": "a guess, made by putting other elements into another crystal's structure, and relaxing or resizing it with learned potentials"}, "values": {"magnetic_order": "ferromagnetic", "kind_of_order_is_decided_in_this_method": false, "net_moment_μB_per_formula_unit": 4.0, "magnetisation_T": 0.3, "site_moments_μB": {"Fe": 3.89, "Pd": -0.18, "O1": -0.11, "O2": 0.11}, "spin_polarisation_at_fermi_level_percent": -99, "whole_band_gap_of_the_insulating_spin_eV": 0.95, "list_of_orders": [{"order": "parallel spins", "energy_meV_per_magnetic_atom": 0}, {"order": "spins opposed in 1/3 of the Fe–Fe pairs at 5.97 Å", "energy_meV_per_magnetic_atom": 37}, {"order": "spins opposed in 2/3 of the Fe–Fe pairs at 5.97 Å", "energy_meV_per_magnetic_atom": 75}, {"order": "spins opposed in all of the Fe–Fe pairs at 5.97 Å", "energy_meV_per_magnetic_atom": 77}]}, "ground_state": {"method": "r²SCAN", "program": "dft", "energy_above_hull_meV_per_atom": 33}, "notes_on_the_results": {"notes": ["By their coarse meshes of k-points, the list's energies can be several meV off.", "The polarisation is averaged over about 0.1 eV, and is negative since it favours the minority spin.", "The magnetic order is undecided, since the lowest states are too close to rank with confidence. One of them has opposed spins and no net moment, and the values are for another.", "This is the lowest state found from 15 collinear starts. The list's distances and energies, per Fe, are from rougher runs with fewer k-points, on the structure relaxed from parallel spins. With the two compared states relaxed and with the full k-points, the best other state lies 3.2 meV per Fe higher. The list leaves out the state without moments, which lies at +965.", "The Fe ions lie on a symmetry axis and, by a rough count from the net moment, may have their d level partly filled. Uniform strains that split it led to no clearly lower state, but no run started from a Jahn–Teller distortion that alternates from ion to ion. So r²SCAN could have missed a gap that needs such a distortion, or an order of the orbitals or charges.", "The ground state's Fermi level lies about 0.4 eV above a gap of about 0.4 eV, with 1 electron between them for every 14 atoms. It is a half-metal, with its gap in the majority spin."]}}